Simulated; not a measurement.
{"film": "amorphous In–Ti oxide (In:Ti = 5:1)", "defect": "one H in an oxygen vacancy", "series": "Single H atoms in oxygen vacancies in amorphous In–Ti oxide (In:Ti = 5:1), from site to site", "method": "Plane-wave PAW DFT in our DFT code, at the one k-point (¼, ¼, ¼) and at the film's own fixed lattice. r²SCAN found the structures, with the middle of a smooth cutoff at 330 eV in the searches and then at 540 eV. HSE06, DD-PBE0 and HISS are single points at those structures, at 510 eV. DD-PBE0 has 1/ε∞ = 0.24 of exact exchange, by the film's calculated ε∞, and HISS is a double range-separated hybrid. An even number of electrons was relaxed without spin, and then tested for a lower magnetic state in r²SCAN, but in the hybrids' single points only at saddles with a narrow gap, and where Ti has about a fifth or more of r²SCAN's highest filled level. \"HSE06, relaxed\" is no single point, but has each structure converged again in HSE06. At each charge DFT relaxed starting structures about the site, and for a full shell that stayed there a learned potential proposed more. The lowest form at the site was taken, which needn't be the lowest in the cell. Where hops were searched, it then settled, step by step, into any lower minimum that it reaches with its electrons kept, either over less than 0.2 eV or, if that minimum is no hop away, by a way no higher than its lowest hop. Values are for the settled form unless they say otherwise. No search was made for single electrons on one or two Ti ions, which r²SCAN may not hold. Only forms with the H on metal were searched, and a hydroxyl beside trapped electrons may lie lower, as one did by 1.1 eV in r²SCAN in a cell of amorphous SnO₂. Further electrons count as the defect's if a metal within 4.2 Å of the H has a good share of them, so their trap may be a new bond beside it. Some starts at −1 moved metals, an O or the H by 1 to 3 Å to make room for one, and how fast such a form arises is unknown. The learned potential followed up only the first round of those starts, and only where that gave a new or lower form. A hop moves an O or H by over 1.5 Å to another site, or changes what an H is bonded to. It keeps any trapped electrons at every minimum and saddle on its way, and in r²SCAN has a barrier back of at least 0.15 eV. Its barrier is r²SCAN's highest saddle over the start, with no zero-point energy or correction for images. Where it has several, those within 0.1 eV of that one were tested too, and some lower ones, as where its prefactor is large. Its rate adds the waiting time over any of them that lengthens the wait by a quarter or more in some method. An untested one may still be the slowest. A rate is along that one way, and counts no time in any minimum but the start. A hop's end may fall further. A single hop may be undone, so these aren't the activation energies of diffusion. Climbing-image nudged elastic bands (NEBs) ran towards the likeliest neighbouring minima. A saddle was sought at each hump, and any that converged was relaxed down both sides, until saddles, or NEBs with no hump, joined the two ends, or a few rounds had run. The lowest hops found are given, with each sort of end in turn. Rates are from harmonic transition-state theory with quantum modes and no thermal expansion, times Skodje and Truhlar's tunnelling factor for a parabolic barrier. A prefactor is one saddle's rate divided by exp(−barrier/kT), so it includes the zero-point energy, which the barrier leaves out. Every method's rate has r²SCAN's prefactor, in which any other mode within 15 cm⁻¹ of zero counts as 15. The modes are the whole cell's, at the lower cutoff. Structures and charges are r²SCAN's. A metal counts as bonded to O and to H within 2.65 and 2.45 Å for In and 2.55 and 2.3 Å for Ti. A bond to O is broken or made if it passes that by 0.15 Å on both sides. Coordinates are in Å from the O, the vacant site, the H or the middle of two H.", "film's_making": "The film is modelled by 6 cubic and periodic cells of 155 atoms, with no surface and no hydrogen of their own. They're fully oxidised (In at +3, Ti at +4), so no cation dopes them, and they have no carriers. A learned potential cooled each from a melt, at 30 K/ps from 1,900 to 700 K, at no pressure. Its cations began mixed at random, and cells so small can't show whether they would separate. 1 more of this film's cells was dropped for beginning to crystallise. r²SCAN relaxed the cells to zero pressure, though a cube keeps a shear stress, mostly of 1 to 2 GPa, and aged them: it put a vacancy (neutral, and +2) or a proton at each O, or a hydride beside each metal atom, relaxed, undid that and relaxed again, and kept forms that were over 0.04 eV lower with no O–O or metal–metal bond. A wider search can still find lower ones. A sputtered or ALD film isn't made so, and its structure may differ.", "known_errors": "A random sample of defects was repeated, across some tens of amorphous oxides of In or Sn with various other cations. At the same structures, 55 r²SCAN barriers differed in VASP by 0.04 eV (root mean square; 5% of their mean). Against the RPA at the same structures, 227 barriers differed by 14% of their mean in r²SCAN, 8% in HSE06, 7% in DD-PBE0 and 18% in HISS (root mean squares). On average r²SCAN's were 7% lower, and HISS's 7% higher. The following tests are of the same methods in amorphous In–Ga–Zn oxides, and not in this film. At 34 sites r²SCAN's search was repeated with twice the effort and another seed. Of their 50 lowest barriers, 37 stayed within 0.05 eV. The rest moved by a median of 24%, and three several-fold, mostly as the defect began in another form. At the full cutoff and with opposite finite differences, 12 hops' r²SCAN prefactors moved by 0.08 of a decade (root mean square; 20%), but the harmonic approximation itself wasn't tested. Converged again in cells eight times as large, in r²SCAN at the lower cutoff, 61 barriers moved by 0.10 eV (root mean square; 12% of their mean), and most where the defect rearranges the film widely. Nine more had saddles whose filled level lay over r²SCAN's conduction edge or within 0.3 eV of it, and at least four of those ionised. Even with their electrons kept at the defect, the nine fell by 25% on average (17% in HSE06 at those structures), and two by over 75%.", "lab_check": "Nothing that this method gives for defects in this film has been checked against measurements. Against six measured amorphous oxides with Sn or Mg, HSE06's gaps were on average 31% too narrow, and HISS's and DD-PBE0's 12 and 15% off (root mean squares). What follows is of the same method in oxides of In, Ga and Zn alone. We found no measured barrier or rate that is known to be this defect's, so these values are unchecked. Models of films' anneals and transistors' drift that were built on like calculations have missed their tests against measurements.", "cell": {"atoms": "In50 Ti10 O95", "side_Å": 12.73, "film's_density_g/cm³": 6.37}, "site": "cell 2, site 141 (In4), an O that was chosen at random, apart from its cell's others", "charges": [{"charge": "+1", "start": {"vacant_O_site_in_the_perfect_film": {"its_metals_(and_how_many_O_each_has)": "In at 2.12 Å (6 O), In at 2.22 Å (6 O), In at 2.23 Å (6 O), In at 2.29 Å (5 O)", "Bader_charge_e": -1.29, "electron's_potential_energy_over_the_mean_at_O_eV": 0.15}, "hydrogen_is": "H on metal", "hydrogen": [{"nearest_O_Å": 2.558, "its_metals": "In at 1.83 Å (5 O), In at 2.01 Å (5 O)", "Bader_charge_e": -0.44}]}, "search": "36 relaxations at neighbouring places, 25 NEBs and 27 saddles", "ionising": "It can give electrons to the conduction band, as it becomes a hydroxyl. In r²SCAN the lowest such way found has its top 1.47 eV over the start. That is only an upper bound, and has no rate, since the band lies well over its true edge at this k-point.", "hops": [{"hop": "from H on metal to a hydroxyl", "saddles_on_the_way": 1, "H_moves_Å": [1.28], "film's_change": {"furthest_move": "O by 0.79 Å", "move_over_0.5_Å": "1 O", "bonds_broken": "2 In–O", "bonds_made": "1 In–O"}, "saddle": {"its_unstable_mode_moves_most": "H", "hydrogen": [{"nearest_O_Å": 1.411, "next_O_Å": 2.72, "between_those_O_Å": 3.04, "nearest_O's_metals": "Ti at 1.84 Å (5 O), In at 2.19 Å (5 O)", "its_metals": "In at 2.06 Å (5 O)", "Bader_charge_e": -0.01}], "atoms_within_3.5_Å_of_the_moving_H_xyz": "H 0.00 0.00 0.00; O -1.07 -0.63 0.67; In 1.07 1.75 0.06; In 0.90 -0.07 -2.29; O -0.98 2.41 0.79; In -2.43 1.04 1.11; O 2.04 -1.60 -1.39; In 2.61 -1.41 0.68; Ti -1.44 -2.14 1.66; O -0.75 1.39 -2.69; O 3.14 0.67 0.13; O -0.39 -1.74 -2.74; O 1.45 2.26 2.05; O -3.11 0.94 -0.91", "imaginary_wavenumber_cm⁻¹": 1356}, "end": {"hydrogen_is": "a hydroxyl", "hydrogen": [{"nearest_O_Å": 0.98, "next_O_Å": 2.86, "between_those_O_Å": 2.97, "nearest_O's_metals": "Ti at 1.91 Å (5 O), In at 2.24 Å (6 O)", "Bader_charge_e": 0.53}], "trapped_electrons": {"of_the_highest_filled_level": "In with 4 O has 18% (and gains 0.60 e), In with 5 O has 10% (and gains 0.34 e)", "closest_of_those_metals": "In–In at 2.88 Å, against 3.19 in the perfect film"}}, "end_over_the_start_eV": {"r²SCAN": 0.14, "HSE06": 0.07, "DD-PBE0": 0.08, "HISS": 0.29, "HSE06, relaxed": 0.04}, "barrier_eV": {"r²SCAN": 0.82, "HSE06": 0.85, "DD-PBE0": 0.85, "HISS": 1.08, "HSE06, relaxed": 0.84}, "barrier's_range_across_methods": {"eV": 0.26, "percent_of_their_mean": 29}, "zero-point_change_eV": -0.11, "rates": {"100 °C": {"prefactor_THz": 4500.0, "log10_of_the_rate_per_second": {"r²SCAN": 4.6, "HSE06": 4.2, "DD-PBE0": 4.1, "HISS": 1.1, "HSE06, relaxed": 4.3}, "range_in_decades": 3.5, "H's_rate_over_D's": 5.2}, "250 °C": {"prefactor_THz": 1000.0, "log10_of_the_rate_per_second": {"r²SCAN": 7.1, "HSE06": 6.8, "DD-PBE0": 6.8, "HISS": 4.6, "HSE06, relaxed": 6.9}, "range_in_decades": 2.5, "H's_rate_over_D's": 2.4}, "400 °C": {"prefactor_THz": 590.0, "log10_of_the_rate_per_second": {"r²SCAN": 8.7, "HSE06": 8.4, "DD-PBE0": 8.4, "HISS": 6.7, "HSE06, relaxed": 8.5}, "range_in_decades": 2.0, "H's_rate_over_D's": 1.9}}}, {"hop": "from H on metal to a hydroxyl", "saddles_on_the_way": 1, "H_moves_Å": [2.49], "film's_change": {"furthest_move": "O by 0.68 Å", "move_over_0.5_Å": "2 O and 1 Ti", "bonds_broken": "2 In–O", "bonds_made": "2 In–O and 1 Ti–O"}, "saddle": {"its_unstable_mode_moves_most": "H", "hydrogen": [{"nearest_O_Å": 1.383, "next_O_Å": 2.64, "between_those_O_Å": 3.51, "nearest_O's_metals": "Ti at 1.90 Å (5 O), In at 2.25 Å (5 O), In at 2.48 Å (5 O)", "its_metals": "In at 2.00 Å (4 O), In at 2.04 Å (5 O)", "Bader_charge_e": 0.0}], "atoms_within_3.5_Å_of_the_moving_H_xyz": "H 0.00 0.00 0.00; O -0.64 0.32 -1.18; In 1.23 0.58 1.47; In 1.26 -1.26 -0.99; O -0.84 1.15 2.22; O 2.39 0.58 -1.15; O 0.95 2.55 0.61; In 0.88 1.77 -1.99; Ti -2.50 -0.03 -1.29; O -3.00 -0.08 0.46; O -1.38 -2.08 1.74; O -0.14 -2.91 -1.30; In -2.30 -0.24 2.44", "imaginary_wavenumber_cm⁻¹": 1349}, "end": {"hydrogen_is": "a hydroxyl", "hydrogen": [{"nearest_O_Å": 0.97, "next_O_Å": 2.44, "between_those_O_Å": 3.41, "nearest_O's_metals": "Ti at 2.17 Å (5 O), In at 2.30 Å (5 O), In at 2.53 Å (5 O)", "Bader_charge_e": 0.56}], "trapped_electrons": {"of_the_highest_filled_level": "In with 4 O has 21% (and gains 0.61 e), In with 5 O has 14% (and gains 0.41 e)", "closest_of_those_metals": "In–In at 2.80 Å, against 3.19 in the perfect film"}}, "end_over_the_start_eV": {"r²SCAN": 0.25, "HSE06": 0.29, "DD-PBE0": 0.29, "HISS": 0.64, "HSE06, relaxed": 0.24}, "barrier_eV": {"r²SCAN": 1.33, "HSE06": 1.4, "DD-PBE0": 1.4, "HISS": 1.67, "HSE06, relaxed": 1.39}, "barrier's_range_across_methods": {"eV": 0.34, "percent_of_their_mean": 23}, "zero-point_change_eV": -0.09, "rates": {"100 °C": {"prefactor_THz": 2400.0, "log10_of_the_rate_per_second": {"r²SCAN": -2.6, "HSE06": -3.5, "DD-PBE0": -3.5, "HISS": -7.2, "HSE06, relaxed": -3.4}, "range_in_decades": 4.5, "H's_rate_over_D's": 4.5}, "250 °C": {"prefactor_THz": 620.0, "log10_of_the_rate_per_second": {"r²SCAN": 1.9, "HSE06": 1.3, "DD-PBE0": 1.3, "HISS": -1.3, "HSE06, relaxed": 1.4}, "range_in_decades": 3.2, "H's_rate_over_D's": 2.2}, "400 °C": {"prefactor_THz": 390.0, "log10_of_the_rate_per_second": {"r²SCAN": 4.6, "HSE06": 4.1, "DD-PBE0": 4.1, "HISS": 2.1, "HSE06, relaxed": 4.2}, "range_in_decades": 2.5, "H's_rate_over_D's": 1.8}}}, {"hop": "H moves among the metals", "saddles_on_the_way": 1, "H_moves_Å": [3.57], "film's_change": {"furthest_move": "O by 0.82 Å", "move_over_0.5_Å": "1 O", "bonds_made": "1 In–O"}, "saddle": {"its_unstable_mode_moves_most": "H", "hydrogen": [{"nearest_O_Å": 2.331, "its_metals": "In at 1.99 Å (6 O), In at 2.31 Å (5 O)", "Bader_charge_e": -0.47}], "atoms_within_3.5_Å_of_the_moving_H_xyz": "H 0.00 0.00 0.00; In -0.08 -1.90 0.58; In 1.70 1.22 0.98; O 1.55 1.29 -1.18; O 1.92 -0.84 1.33; O -2.41 -0.82 0.27; O -0.80 -0.94 2.30; In 0.47 -0.71 -2.49; O -0.92 0.97 -2.46; O -0.09 -2.39 -1.46; O -2.11 1.76 0.65; Ti -2.09 0.42 1.95; In -2.68 0.61 -1.33; O 0.98 1.22 3.12", "imaginary_wavenumber_cm⁻¹": 282}, "end": {"hydrogen_is": "H on metal", "hydrogen": [{"nearest_O_Å": 2.473, "its_metals": "In at 1.90 Å (6 O), In at 1.92 Å (5 O)", "Bader_charge_e": -0.43}]}, "end_over_the_start_eV": {"r²SCAN": 1.28, "HSE06": 1.35, "DD-PBE0": 1.34, "HISS": 1.45}, "barrier_eV": {"r²SCAN": 1.81, "HSE06": 1.87, "DD-PBE0": 1.87, "HISS": 2.02, "HSE06, relaxed": 1.89}, "barrier's_range_across_methods": {"eV": 0.21, "percent_of_their_mean": 11}, "zero-point_change_eV": -0.06, "rates": {"100 °C": {"prefactor_THz": 25.0, "log10_of_the_rate_per_second": {"r²SCAN": -11.1, "HSE06": -11.9, "DD-PBE0": -11.9, "HISS": -13.9, "HSE06, relaxed": -12.2}, "range_in_decades": 2.9, "H's_rate_over_D's": 1.6}, "250 °C": {"prefactor_THz": 18.0, "log10_of_the_rate_per_second": {"r²SCAN": -4.2, "HSE06": -4.8, "DD-PBE0": -4.8, "HISS": -6.2, "HSE06, relaxed": -5.0}, "range_in_decades": 2.0, "H's_rate_over_D's": 1.4}, "400 °C": {"prefactor_THz": 15.0, "log10_of_the_rate_per_second": {"r²SCAN": -0.4, "HSE06": -0.8, "DD-PBE0": -0.8, "HISS": -2.0, "HSE06, relaxed": -1.0}, "range_in_decades": 1.6, "H's_rate_over_D's": 1.3}}, "notes": ["At the end, relaxing in HSE06 led to another structure, with a move of 0.5 Å, so that has no value."]}]}], "note_on_the_runs": "A run of rough relaxations has up to four, with the time of all and the steps of the longest.", "run_times": ["rough r²SCAN relaxations of a search, in our DFT code, 9 runs (155 atoms): 482 to 869 s each on 4 vCPUs (AMD EPYC, Intel Xeon).", "rough r²SCAN bands, with their saddles and descents, in our DFT code, 25 runs (155 atoms): 283 to 9,387 s each on 4 vCPUs (AMD EPYC, Intel Xeon).", "r²SCAN saddle search and single point, in our DFT code, 4 runs (155 atoms): 248 to 698 s each on 8 vCPUs (AMD EPYC, Intel Xeon).", "single points in HSE06, DD-PBE0, HISS, with the search for lower states, in our DFT code, 4 runs (155 atoms): 42 to 58 s each on one H100.", "HSE06 saddle search and single point, in our DFT code, 2 runs (155 atoms): 34 to 36 s each on one H100.", "r²SCAN relaxation and single point, in our DFT code, 3 runs (155 atoms): 381 to 699 s each on 8 vCPUs (Intel Xeon).", "HSE06 relaxation and single point, in our DFT code, 3 runs (155 atoms): 26 to 33 s each on one H100.", "the whole cell's rough r²SCAN force constants, by finite differences, in our DFT code, 3 runs (155 atoms): 3,317 to 8,173 s each on 16 vCPUs (AMD EPYC, Intel Xeon).", "single points in HSE06, DD-PBE0, HISS, with the search for lower states, in our DFT code, 2 runs (155 atoms): 856 to 2,358 s each on 16 vCPUs (AMD EPYC, Intel Xeon).", "HSE06 saddle search and single point, in our DFT code (155 atoms): 1,258 s on 16 vCPUs (Intel Xeon).", "the whole cell's rough r²SCAN force constants, by finite differences, in our DFT code (155 atoms): 166 s on one H100."]}